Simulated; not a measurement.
{"material": "I4₁md NbP(001) on Fd-3m Ge(111)", "family": "metals on semiconductors and insulators", "design": {"substrate": "Ge", "film": "NbP", "fit": 1}, "method": "One abrupt interface between two stoichiometric slabs in vacuum, at 0 K, with the film strained to the substrate. The bulk runs that line the slabs up are on that build too, but HSE06's edges are from an earlier one, and keep the places that they have there against the middle of r²SCAN+rVV10's gap. Indices are on the axes of each space group's standard setting. Each crystal was relaxed beforehand in r²SCAN+rVV10 in VASP. The learned potential PET-MAD ranked its faces and endings, and with D3 chose the arrangement, and but for magnetic metals and some other magnets set the film's thinning and inner displacements and each slab's far face, which DFT holds as they are. On earlier builds of our DFT code (PAW, 480 eV, dipole correction), r²SCAN+rVV10 first relaxed up to 6 Å on each side of the interface, and the same atoms of each slab alone, for up to three pairs of endings. The reported pair is the one that then had the highest work of separation less the cost of its two cuts, which is the potential's less what the bare slabs gain in DFT. The (001) of NbP is cut with its metal outermost. Wherever its bare slab's outer plane isn't yet wholly of P, the method starts that slab again with its outer bilayer slid and turned over, so that each Nb lies over an atom of P in the next bilayer, and each P over one of Nb. The film is then joined to the substrate again. PET-MAD, with D3, tries 48 placings of the two relaxed slabs as rigid bodies, and r²SCAN+rVV10 relaxes the best. That cell ends 0.10 J/m² below the first, so it's reported, and its positions from the learned potential are that placing's. In the reported joined cell, NbP's outer plane is wholly of P. The other bare slab is the search's own, and may not be its lowest. Band edges are those of the unstrained bulk crystals in HSE06, plus any spin–orbit shift, lined up by the atoms' potentials in each slab's middle, and followed to the interface along any field there. The spin–orbit shifts of Ge are from r²SCAN in VASP.", "check_against_measurements": {"summary": "The barriers were compared with published measurements on 249 pairs, whatever face was measured and with a pair's two barriers related by its measured gap, and were 0.45 eV off for electrons and 0.53 for holes (root mean square), with the largest misses on wide gaps. Their differences between two substrates under one metal beat predicting none, though for electrons only narrowly without the gaps of over 5 eV, but those between two metals on one substrate didn't: they were 0.44 eV off against 0.38, though 70% of those measured at 0.2 eV or more had the right sign. The works were compared with those of 62 pairs, mostly from liquid drops on ceramics or glass and then raised by 28% (the median by which the solid metals' calculated surface energies exceed their liquids' measured surface tensions), and were 0.76 J/m² too high on average, most of all on nitrides, SiC and diamond, and their differences were worse than predicting none (1.04 against 0.54 J/m²). The dipole is unchecked. Where two metals' barriers were calculated to differ by 0.65 eV or more, the measured difference was typically a third of that, so a ranking of metals is the calculation's, and may not hold in real contacts. The 25 electron barriers that were calculated at 0.6 eV or less, with 1.5 eV or more for holes, were 0.5 eV too low on average. About a fifth of the library was added after this comparison: most of its magnets, ordered alloys and semimetals, every crystal of over 24 atoms, and those with Pr, Nd or a noble gas. Eleven electron barriers with those metals, seven of them Cr's, were then 0.77 eV off, or 0.43 without Cr on BN, which was 2.2 eV too low. Three more were stopped unfinished.", "properties": {"electron barrier": {"bar": "missed, with an error in a change of substrate of 0.63 eV, against a bar of 0.40 and 1.31 for predicting no change", "least_change_taken_as_resolved": "0.65 eV"}, "hole barrier": {"bar": "missed, with an error in a change of substrate of 0.80 eV, against a bar of 0.40 and 1.71 for predicting no change", "least_change_taken_as_resolved": "0.8 eV"}}, "failed": {"a barrier's change between two metals on one substrate": "an error of 0.44 eV, against a bar of 0.40 and 0.38 for predicting no change", "work of separation": "an error in a change of 1.04 J/m², against a bar of 0.45 and 0.54 for predicting no change"}}, "known_limit": "Against measurements of liquid metals on crystals with a gap, this method's works of separation did worse than predicting no change. They are those of ideal, clean faces, and can be many times the measured ones, above all on diamond, SiC and nitrides. Our DFT code often warns that a k-mesh, which is shifted off Γ, lacks the crystal's symmetry. For 107 bulk crystals with that warning, the HSE06 gaps were within 0.1 eV of VASP's. Its effect on the slabs is untested.", "warnings": ["Nothing tests how far the two crystals would react in time, or whether this interface could be grown. Other faces, endings or oxygen contents can give very different values."], "caution": "Some of these results are doubtful; see the notes after them.", "substrate": {"formula": "Ge", "space_group": "Fd-3m", "lattice_lengths_A": [5.658, 5.658, 5.658], "face": "(111)", "cells_in_the_ending": 1, "outer_planes_before_relaxing": "Ge, Ge at 0.8 Å", "hse06_gap_eV": 0.67, "r2scan_rvv10_gap_without_spin_orbit_coupling_eV": 0.44, "spin_orbit_coupling_included": true, "bare_ionisation_energy_eV": 4.67, "bare_electron_affinity_eV": 4.0}, "film": {"formula": "NbP", "space_group": "I4_1md", "lattice_lengths_A": [3.334, 3.334, 11.399], "face": "(001)", "cells_in_the_ending": 1, "outer_planes_before_relaxing": "Nb, P at 0.9 Å, Nb at 2.8 Å", "on_the_relaxed_bare_face": "each element's outermost atom lies at a depth of 0.0 Å for P and 0.8 Å for Nb", "note": "The lattice lengths are the unstrained crystal's, and the bare levels the strained film's.", "bare_work_function_eV": 4.61}, "fit": "6 cells of NbP(001) on 5 of Ge(111), with [100] along [1-21], in 69.3 Å² and 135 atoms; the film is strained by +3.9% and +0.0% in the plane and −1.7% along its normal", "values": {"electron_barrier_eV": null, "hole_barrier_eV": null, "work_of_separation_J_per_m2": 1.55, "shortest_distance_across_A": null, "interface_dipole_eV": null}, "standard_errors": {"electron_barrier_eV": null, "hole_barrier_eV": null, "interface_dipole_eV": null}, "definitions": {"electron_barrier_eV": "The substrate's conduction edge less the Fermi level.", "hole_barrier_eV": "The Fermi level less the substrate's valence edge.", "work_of_separation_J_per_m2": "The energy to part the interface into two relaxed slabs, with the film still strained.", "shortest_distance_across_A": "The shortest distance between an atom of the substrate and one of the film.", "interface_dipole_eV": "How far joining raises the film's levels against the substrate's, from where a common vacuum level puts them.", "standard_errors": "Rough allowances for a field in a slab, charge in r²SCAN's bands or a semimetal's gap on the k-mesh. They aren't statistical, and leave out the method's own error."}, "search": ["the learned potential PET-MAD, with D3's dispersion, relaxed 32 placings, and has a work of separation of 2.87 J/m² for the first joined cell, against its own bare slabs", "Ge ends, before relaxing and in one cell of its face, in Ge, Ge at 0.8 Å", "NbP ends, before relaxing and in one cell of its face, in Nb, P at 0.9 Å, Nb at 2.8 Å", "the far face of Ge, away from the interface, is capped with hydrogen, which the count of atoms includes"], "other_endings": [], "bonding": null, "structure": {"cell_A": [[0.0, 6.93, 0.0], [-10.002, -3.465, 0.0], [0.0, 0.0, 50.4]], "symbols": "Ge Ge Ge Ge Ge Ge Ge Ge Ge Ge Ge Ge Ge Ge H Ge Ge Ge Ge Ge Ge Ge Ge Ge Ge Ge Ge Ge Ge H Ge Ge Ge Ge Ge Ge Ge Ge Ge Ge Ge Ge Ge Ge H Ge Ge Ge Ge Ge Ge Ge Ge Ge Ge Ge Ge Ge Ge H Ge Ge Ge Ge Ge Ge Ge Ge Ge Ge Ge Ge Ge Ge H P Nb P Nb P Nb P Nb P Nb P Nb P Nb P Nb P Nb P Nb P Nb P Nb P Nb P Nb P Nb P Nb P Nb P Nb P Nb P Nb P Nb P Nb P Nb P Nb P Nb P Nb P Nb P Nb P Nb P Nb", "substrate_atoms": 75, "positions_from_the_learned_potential_A": [[-5.99, 1.16, 8.66], [-7.99, 2.31, 9.44], [-7.99, 2.31, 11.89], [-7.99, 0.0, 12.71], [-8.0, -0.0, 15.16], [-6.0, 1.15, 15.98], [-6.0, 1.15, 18.43], [-8.0, 2.31, 19.24], [-8.0, 2.31, 21.69], [-8.0, -0.0, 22.51], [-7.98, 0.0, 24.97], [-6.0, 1.15, 25.84], [-6.01, 1.33, 28.32], [-7.98, 2.3, 29.53], [-5.99, 1.16, 7.12], [-1.99, 1.16, 8.66], [-3.99, 2.31, 9.44], [-3.99, 2.31, 11.89], [-3.99, 0.0, 12.71], [-4.0, -0.0, 15.16], [-2.0, 1.15, 15.98], [-2.0, 1.15, 18.43], [-4.0, 2.31, 19.24], [-4.0, 2.31, 21.69], [-4.0, -0.0, 22.51], [-4.02, 0.0, 24.97], [-2.01, 1.16, 25.76], [-2.17, 1.24, 28.26], [-4.04, 2.3, 29.53], [-1.99, 1.16, 7.12], [-3.99, 4.62, 8.66], [-5.99, -1.15, 9.44], [-5.99, -1.15, 11.89], [-5.99, 3.47, 12.71], [-6.0, 3.46, 15.16], [-4.0, 4.62, 15.98], [-4.0, 4.62, 18.43], [-6.0, -1.15, 19.24], [-6.0, -1.15, 21.69], [-6.0, 3.46, 22.51], [-6.0, 3.46, 24.97], [-4.0, 4.63, 25.78], [-4.03, 4.47, 28.29], [-6.01, -1.08, 28.56], [-3.99, 4.62, 7.12], [-7.99, -2.31, 8.66], [-9.99, -1.15, 9.44], [-9.99, -1.15, 11.89], [-10.0, 3.47, 12.71], [0.0, 0.0, 15.16], [-8.0, -2.31, 15.98], [-8.0, -2.31, 18.43], [-10.0, -1.15, 19.24], [-10.0, -1.15, 21.69], [0.0, 0.0, 22.51], [-0.0, 0.01, 24.96], [-8.0, -2.3, 25.78], [-7.99, -2.46, 28.29], [-0.0, 2.31, 28.58], [-7.99, -2.31, 7.12], [-9.99, 1.16, 8.66], [-1.99, 5.78, 9.44], [-1.99, 5.78, 11.89], [-1.99, 3.47, 12.71], [-2.0, 3.46, 15.16], [0.0, 4.62, 15.98], [0.0, 4.62, 18.43], [-2.0, 5.77, 19.24], [-2.0, 5.77, 21.69], [-2.0, 3.46, 22.51], [-2.0, 3.47, 24.96], [-9.99, 1.16, 25.76], [-9.85, 1.25, 28.25], [-2.01, 5.77, 28.59], [-9.99, 1.16, 7.12], [-4.33, 0.07, 43.28], [-6.0, 1.8, 42.43], [-2.67, 0.07, 40.51], [-4.33, 1.81, 39.58], [-2.67, 5.28, 37.7], [-4.34, 0.08, 36.78], [-4.34, 5.28, 34.91], [-6.0, 0.08, 34.06], [-6.0, 0.08, 31.38], [-7.67, -1.65, 32.22], [-4.33, 3.54, 43.28], [-6.0, -1.66, 42.43], [-2.67, 3.54, 40.51], [-4.33, 5.27, 39.58], [-2.67, 1.81, 37.7], [-4.34, 3.55, 36.78], [-4.34, 1.81, 34.91], [-6.0, 3.55, 34.06], [-9.34, 3.54, 31.38], [-7.67, 1.81, 32.22], [-7.67, 0.07, 43.28], [-9.33, 1.8, 42.43], [-6.0, 0.07, 40.51], [-7.67, 1.81, 39.58], [-6.0, -1.65, 37.7], [-7.67, 0.08, 36.78], [-7.67, -1.65, 34.91], [-9.34, 0.08, 34.06], [-9.34, 0.08, 31.38], [-1.0, 1.81, 32.22], [-7.67, 3.54, 43.28], [-9.33, -1.66, 42.43], [-6.0, 3.54, 40.51], [-7.67, -1.66, 39.58], [-6.0, 1.81, 37.7], [-7.67, 3.55, 36.78], [-7.67, 1.81, 34.91], [-9.34, 3.55, 34.06], [-6.0, 3.54, 31.38], [-1.0, 5.28, 32.22], [-1.0, 3.54, 43.28], [-2.66, 5.27, 42.43], [-9.33, 0.07, 40.51], [-1.0, 5.27, 39.58], [-9.34, -1.65, 37.7], [-1.0, 3.55, 36.78], [-1.0, 1.81, 34.91], [-2.67, 3.55, 34.06], [-2.67, 0.08, 31.38], [-4.34, 1.81, 32.22], [-1.0, 0.07, 43.28], [-2.66, 1.8, 42.43], [-9.33, 3.54, 40.51], [-1.0, 1.81, 39.58], [-9.34, 1.81, 37.7], [-1.0, 0.08, 36.78], [-1.0, 5.28, 34.91], [-2.67, 0.08, 34.06], [-2.67, 3.54, 31.38], [-4.34, 5.28, 32.22]], "relaxed_positions_A": [[-5.99, 1.16, 8.66], [-7.99, 2.31, 9.44], [-7.99, 2.31, 11.89], [-7.99, 0.0, 12.71], [-8.0, 0.0, 15.16], [-6.0, 1.15, 15.98], [-6.0, 1.15, 18.43], [-8.0, 2.31, 19.24], [-8.0, 2.31, 21.69], [-8.0, 0.0, 22.51], [-8.01, -0.03, 24.95], [-6.0, 1.16, 25.66], [-6.0, 1.2, 28.06], [-7.92, 2.18, 29.18], [-5.99, 1.16, 7.12], [-1.99, 1.16, 8.66], [-3.99, 2.31, 9.44], [-3.99, 2.31, 11.89], [-3.99, 0.0, 12.71], [-4.0, 0.0, 15.16], [-2.0, 1.15, 15.98], [-2.0, 1.15, 18.43], [-4.0, 2.31, 19.24], [-4.0, 2.31, 21.69], [-4.0, 0.0, 22.51], [-3.99, -0.03, 24.95], [-2.0, 1.14, 25.76], [-2.08, 1.08, 28.2], [-4.07, 2.18, 29.18], [-1.99, 1.16, 7.12], [-3.99, 4.62, 8.66], [-5.99, -1.15, 9.44], [-5.99, -1.15, 11.89], [-5.99, 3.47, 12.71], [-6.0, 3.46, 15.16], [-4.0, 4.62, 15.98], [-4.0, 4.62, 18.43], [-6.0, -1.15, 19.24], [-6.0, -1.15, 21.69], [-6.0, 3.46, 22.51], [-6.0, 3.5, 24.98], [-4.0, 4.62, 25.88], [-3.92, 4.55, 28.39], [-5.99, -1.06, 28.97], [-3.99, 4.62, 7.12], [-7.99, -2.31, 8.66], [-9.99, -1.15, 9.44], [-9.99, -1.15, 11.89], [-10.0, 3.47, 12.71], [0.0, 0.0, 15.16], [-8.0, -2.31, 15.98], [-8.0, -2.31, 18.43], [-10.0, -1.15, 19.24], [-10.0, -1.15, 21.69], [0.0, 0.0, 22.51], [0.02, 0.0, 24.98], [-8.0, -2.31, 25.88], [-8.07, -2.38, 28.39], [-0.14, 2.27, 29.12], [-7.99, -2.31, 7.12], [-9.99, 1.16, 8.66], [-1.99, 5.78, 9.44], [-1.99, 5.78, 11.89], [-1.99, 3.47, 12.71], [-2.0, 3.46, 15.16], [0.0, 4.62, 15.98], [0.0, 4.62, 18.43], [-2.0, 5.77, 19.24], [-2.0, 5.77, 21.69], [-2.0, 3.46, 22.51], [-2.01, 3.46, 24.98], [-9.99, 1.14, 25.76], [-9.91, 1.09, 28.19], [-1.84, 5.72, 29.13], [-9.99, 1.16, 7.12], [-4.33, 0.12, 43.19], [-6.0, 1.85, 42.34], [-2.67, 0.12, 40.42], [-4.34, 1.85, 39.49], [-2.67, 5.33, 37.6], [-4.34, 0.13, 36.69], [-4.34, 5.32, 34.83], [-6.0, 0.13, 33.96], [-6.01, 0.07, 31.21], [-7.68, -1.63, 32.13], [-4.33, 3.58, 43.19], [-6.0, -1.61, 42.34], [-2.67, 3.58, 40.42], [-4.34, 5.32, 39.49], [-2.67, 1.86, 37.6], [-4.34, 3.59, 36.69], [-4.34, 1.86, 34.8], [-6.0, 3.59, 33.98], [-9.35, 3.59, 31.33], [-7.68, 1.83, 31.96], [-7.67, 0.12, 43.19], [-9.33, 1.85, 42.34], [-6.0, 0.12, 40.42], [-7.67, 1.85, 39.49], [-6.0, -1.6, 37.6], [-7.67, 0.13, 36.69], [-7.66, -1.61, 34.83], [-9.33, 0.13, 33.97], [-9.35, 0.1, 31.31], [-0.98, 1.86, 32.05], [-7.67, 3.58, 43.19], [-9.33, -1.61, 42.34], [-6.0, 3.58, 40.42], [-7.67, -1.61, 39.49], [-6.0, 1.86, 37.6], [-7.67, 3.59, 36.69], [-7.67, 1.86, 34.8], [-9.33, 3.59, 33.98], [-6.01, 3.6, 31.34], [-1.03, 5.32, 32.04], [-1.0, 3.58, 43.19], [-2.66, 5.32, 42.34], [-9.34, 0.12, 40.42], [-1.0, 5.32, 39.49], [-9.34, -1.6, 37.6], [-1.0, 3.59, 36.69], [-0.99, 1.86, 34.81], [-2.68, 3.59, 33.98], [-2.66, 0.1, 31.32], [-4.33, 1.83, 31.96], [-1.0, 0.12, 43.19], [-2.66, 1.85, 42.34], [-9.34, 3.58, 40.42], [-1.0, 1.85, 39.49], [-9.34, 1.86, 37.6], [-1.0, 0.13, 36.69], [-1.01, 5.32, 34.81], [-2.68, 0.14, 33.98], [-2.66, 3.58, 31.33], [-4.33, 5.3, 32.13]], "largest_force_eV_per_A": 0.053}, "notes_on_the_results": {"warnings": ["Alone, the slab of Ge has states deep in its gap, as a face that isn't fully reconstructed does. Its bare levels, the dipole and the work may therefore be far from a real surface's, and so may the line-up where the crystals hardly bond.", "The Fermi level has reached r²SCAN's own valence band, whose carriers hold it back, so the barriers are less sure. The edges are read just behind the relaxed atoms.", "The joined cell has rearranged, moving an atom of Nb in NbP by 2.0 Å, and another search could end elsewhere.", "Alone, the slab of NbP has rearranged, moving an atom of Nb by 2.0 Å, much as in the joined cell. Its bare levels are that slab's, and the work is measured against it.", "The new slab is one more start, and not a search of the face's reconstructions, and the second joined cell is one more placing. A lower joined cell would have a higher work, and could have another line-up and dipole. The comparison with measurements had each search's own bare slabs and joined cell, so it doesn't test a work that is found this way.", "The two joined cells are within 0.15 J/m² of each other, so either may form."], "why_null": "Values of electron_barrier_eV, hole_barrier_eV, shortest_distance_across_A, interface_dipole_eV and bonding that aren't known to be sound are left out."}, "run_times": ["structure search with the learned potential PET-MAD and D3 (135 atoms): 260 s on 16 vCPUs (AMD EPYC).", "r²SCAN+rVV10 potentials and edges of a bulk crystal in our DFT code (2 atoms): 3 s on 16 vCPUs (AMD EPYC).", "HSE06 band edges of a bulk crystal in our DFT code (2 atoms): 4 s on 16 vCPUs (AMD EPYC).", "r²SCAN+rVV10 relaxation of a slab in our DFT code, 3 runs (60 to 135 atoms): 81 to 1,197 s each on 16 vCPUs (AMD EPYC, Intel Xeon).", "r²SCAN+rVV10 single point of a slab in our DFT code (135 atoms): 187 s on 60 vCPUs (AMD EPYC).", "r²SCAN+rVV10 single point of a slab in our DFT code, 2 runs (60 to 75 atoms): 20 to 392 s each on 16 vCPUs (AMD EPYC).", "r²SCAN+rVV10 single point of a slab in our DFT code, 2 runs (135 atoms): 175 to 197 s each on 32 vCPUs (AMD EPYC).", "r²SCAN+rVV10 single point of a slab in our DFT code, 3 runs (60 to 75 atoms): 36 to 154 s each on 16 vCPUs (AMD EPYC, Intel Xeon).", "potentials and band edges of a bulk crystal in our DFT code, in r²SCAN+rVV10 (2 atoms): 7 s on 16 vCPUs (AMD EPYC).", "r²SCAN+rVV10 relaxation of a slab in our DFT code (60 atoms): 115 s on 16 vCPUs (Intel Xeon).", "search of a film's placings with the learned potential PET-MAD and D3 (135 atoms): 95 s on 16 vCPUs (AMD EPYC).", "r²SCAN+rVV10 relaxation of a slab in our DFT code (135 atoms): 268 s on 32 vCPUs (AMD EPYC).", "HSE06 band edges of Ge, at listed points and over the zone, in our DFT code (2 atoms): 8 s on 16 vCPUs (AMD EPYC)."]}